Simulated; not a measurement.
{"series": "Pairs of C on a site of O with a defect on a site of O in β-Ga2O3, at the charge +1", "what_changes": "the partner", "about": "These values are gathered from the members' own records, and the series may have further members that aren't given here. A pair of members is compared in the methods that have both. The methods disagree on it if two put it in opposite orders, each by more than any stated margin, and it's otherwise too close to tell if one is within that margin. Signs are counted likewise. A percentage is null where the mean size is within the margin. Agreement between methods doesn't show that they're right.", "quantities": [{"quantity": "the relaxation volume with the Fermi level tied to the conduction band's edge, in Å³", "methods_and_checks": ["Plane-wave PAW DFT, from supercells' stresses, with each method on its own lattice. Against measurements, and as a share of their mean size, HSE06 missed the volumes of 12 dopants in Si, Ge, GaAs and diamond by 20% on average, the pressure shifts of 16 levels in Si, Ge, GaAs and InP by 19%, and the traceless dipoles of 6 defects in Si and diamond by 26%, with every clear sign right. Most of those levels' shifts are largely the band's own. No other host was checked, and so no oxide or nitride."], "members": [{"member": "C on a site of O", "HSE06": 14.4, "DD-r²SCAN": 14.0, "r²SCAN": 14.0}, {"member": "Cl on a site of O", "HSE06": 23.1, "DD-r²SCAN": 22.8, "r²SCAN": 22.9}, {"member": "F on a site of O", "HSE06": 15.0, "DD-r²SCAN": 14.5, "r²SCAN": 14.4}, {"member": "N on a site of O", "HSE06": 13.7, "DD-r²SCAN": 13.2, "r²SCAN": 13.3}], "agreement": {"margin": 0.7, "all methods": {"on_each_member's_sign": {"agree": 4, "disagree": 0}, "on_each_pair's_order": {"agree": 4, "disagree": 0, "too_close_to_tell": 2}}, "DD-r²SCAN against HSE06": {"on_each_member's_sign": {"agree": 4, "disagree": 0}, "on_each_pair's_order": {"agree": 4, "disagree": 0, "too_close_to_tell": 2}, "mean_difference": -0.425, "mean_absolute_difference_as_percent_of_the_mean_size": 2.6, "mean_absolute_difference_in_changes_between_members_as_percent_of_their_mean_size": 2.4}, "r²SCAN against HSE06": {"on_each_member's_sign": {"agree": 4, "disagree": 0}, "on_each_pair's_order": {"agree": 4, "disagree": 0, "too_close_to_tell": 2}, "mean_difference": -0.4, "mean_absolute_difference_as_percent_of_the_mean_size": 2.4, "mean_absolute_difference_in_changes_between_members_as_percent_of_their_mean_size": 4.2}}}]}